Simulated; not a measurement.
{"formula": "K4PoO4", "space_group": "P-1", "property": "Bader charges", "method": {"name": "r²SCAN, with Bader's analysis of the density", "program": "our DFT code", "known_error": "In our tests on over 100 crystals, our DFT code's and VASP's mean charges of an element differed by 0.01 e in the median, and by about 0.3 e at most, in perchlorates, where our DFT code's match a calculation with all the electrons."}, "notes": ["Sites are numbered by element in the order of the structure's list, and are given only where an element's atoms differ by 0.05 e or more.", "A Bader charge is not an oxidation state: in a salt it's usually smaller, and in an alloy it also counts how the atoms share the space.", "Our own script averages the atoms' charges, and gives any maximum of the density on a bond between two like atoms of a non-metal or metalloid to those atoms.", "The values leave out spin–orbit coupling.", "The remaining notes are on the crystal's structure and ground state.", "Nearly all the compounds of Po from which the hull is built are copies of like elements' compounds, so a missing competing phase is likelier than usual."], "caution": "The crystal's structure or ground state is in some doubt; see the notes after the results.", "values": {"mean_charges_e": {"K": 0.82, "Po": 2.0, "O": -1.32}, "charges_of_unlike_sites_e": {"O1": -1.37, "O2": -1.27, "O3": -1.27, "O4": -1.37}, "mean_basin_volumes_Å3": {"K": 21.5, "Po": 25.9, "O": 19.7}}, "structure": {"cell": {"a": 6.61, "b": 6.741, "c": 9.747, "alpha": 87.73, "beta": 72.18, "gamma": 68.18}, "sites": [["K", "2i", 0.0032, 0.2086, 0.1121], ["K", "2i", 0.1844, 0.289, 0.7091], ["K", "2i", 0.2304, 0.7547, 0.4972], ["K", "2i", 0.4449, 0.7454, 0.1055], ["Po", "2i", 0.4066, 0.2588, 0.2834], ["O", "2i", 0.1994, 0.0689, 0.3254], ["O", "2i", 0.2371, 0.45, 0.1582], ["O", "2i", 0.328, 0.9606, 0.8669], ["O", "2i", 0.4011, 0.5406, 0.7114]], "relaxed_in": "r²SCAN", "starting_structure": "a guess, made by putting other elements into another crystal's structure, with its cell estimated from like compounds, by learned potentials and a fit to DFT's volumes"}, "ground_state": {"method": "r²SCAN", "program": "our DFT code", "energy_above_hull_meV_per_atom": 7, "magnetic_order": "none"}, "notes_on_the_results": {"notes": ["The remaining notes are on the crystal's structure and ground state.", "The crystal lies 7 meV per atom above another structure of this formula, one built by analogy with a form of K₄PbO₄, in space group P-1 too but with its atoms arranged differently.", "Spin–orbit coupling narrows the gap in r²SCAN little, if at all. In our tests on such compounds of Pb, Bi or Po, that gap was typically 20 to 30% narrower than HSE06's, which may itself be too wide."]}, "run_times": {"this_property": ["Our DFT code, r²SCAN single point with Bader charges (18 atoms, 120 k-points): 38 s on 16 vCPUs (Intel Xeon)."]}}